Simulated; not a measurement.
{"formula": "Ba5As3H", "space_group": "P6_3/mcm", "property": "Bader charges", "method": {"name": "r²SCAN+rVV10, with Bader's analysis of the density", "program": "our DFT code", "known_error": "In our tests on over 100 crystals, our DFT code's and VASP's mean charges of an element differed by 0.01 e in the median, and by about 0.3 e at most, in perchlorates, where our DFT code's match a calculation with all the electrons."}, "notes": ["A Bader charge is not an oxidation state: in a salt it's usually smaller, and in an alloy it also counts how the atoms share the space.", "Our own script averages the atoms' charges, and gives any maximum of the density on a bond between two like atoms of a non-metal or metalloid to those atoms."], "caution": "The crystal's structure or ground state is in some doubt; see the notes after the results.", "structure": {"cell": {"a": 9.435, "c": 7.482}, "sites": [["Ba", "4d", "1/3", "2/3", 0], ["Ba", "6g", 0.2504, 0, 0.25], ["As", "6g", 0.6065, 0, 0.25], ["H", "2b", 0, 0, 0]], "relaxed_in": "r²SCAN+rVV10", "starting_structure": "a guess, made by putting other elements into another crystal's structure, and relaxing or resizing it with learned potentials"}, "values": {"mean_charges_e": {"Ba": 1.26, "As": -1.85, "H": -0.76}, "mean_basin_volumes_Å3": {"Ba": 29.1, "As": 42.4, "H": 15.8}}, "ground_state": {"method": "r²SCAN+rVV10", "program": "our DFT code", "energy_above_hull_meV_per_atom": 0, "magnetic_order": "none"}, "notes_on_the_results": {"notes": ["The remaining notes are on the crystal's structure and ground state.", "At its size, the gap in r²SCAN+rVV10 is typically 20 to 40% too narrow, by our tests, and can be under half the real one."]}, "run_times": {"this_property": ["Our DFT code, r²SCAN+rVV10 single point with Bader charges (18 atoms, 80 k-points): 81 s on 4 vCPUs (Intel Xeon)."]}}